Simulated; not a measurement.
{"formula": "Y5Pd4Si6", "space_group": "Immm", "property": "plasma frequency and Fermi velocity", "method": {"name": "r²SCAN", "program": "The DFT code and BoltzTraP2 26.3.1", "known_error": "In our tests on 28 metals, its plasma frequencies missed the measured ones by 13% in the median and were mostly too high, most of all in the magnets Fe and FeSn, at 1.7 and 2.6 times the measured."}, "notes": ["BoltzTraP2 interpolated the bands from 2392 irreducible k-points. The sums over the Fermi surface are at 300 K, without spin–orbit coupling. The plasma frequency is Drude's, unscreened. All electrons are taken to have one mean free path λ, which isn't calculated. Correlations that make electrons heavier are left out."], "values": {"plasma_frequency_eV": 2.26, "rms_fermi_velocity_1e5_m_per_s": 3.69, "resistivity_times_mean_free_path_1e-16_ohm_m2": 40.5, "lowest_plasma_frequency_eV": 1.51, "highest_plasma_frequency_eV": 2.94, "resistivity_times_mean_free_path_along_best_axis_1e-16_ohm_m2": 28.4, "resistivity_times_mean_free_path_along_worst_axis_1e-16_ohm_m2": 73.4}, "structure": {"cell": {"a": 4.176, "b": 9.643, "c": 14.01}, "sites": [["Y", "2a", 0, 0, 0], ["Y", "4h", 0, 0.1783, 0.5], ["Y", "4i", 0, 0, 0.276], ["Pd", "8l", 0, 0.2652, 0.1673], ["Si", "4j", 0.5, 0, 0.4143], ["Si", "8l", 0, 0.3747, 0.3463]], "relaxed_in": "r²SCAN", "starting_structure": "a guess, made by putting other elements into another crystal's structure, and relaxing or resizing it with learned potentials"}, "ground_state": {"method": "r²SCAN", "program": "dft", "energy_above_hull_meV_per_atom": 0, "magnetic_order": "none"}, "notes_on_the_results": {"notes": ["The plasma frequency is 2.94 eV along a, 2.10 along b and 1.51 along c, with a root mean square of 2.26. On their own k-mesh, these sums have 0.27 states per eV and atom at the Fermi level.", "The resistivity times λ is 28.4 × 10⁻¹⁶ Ω m² along a, 39.6 along b and 73.4 along c, with a harmonic mean of 40.5."]}, "run_times": {"this_property": ["r²SCAN single point with band energies, 11 runs (15 atoms, 160 k-points): from 14 s (bands at 54 k-points) to 41 s (bands at 967 k-points) on 16 vCPUs, summing to 5.1 min.", "BoltzTraP2, band interpolation and Boltzmann transport, 5 runs (15 atoms, 7 bands): from 3 s (54 irreducible k-points) to 37 s (2,392 irreducible k-points) on 4 vCPUs (AMD EPYC), summing to 52 s.", "Together these used 85 vCPU-minutes."]}}